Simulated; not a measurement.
{"formula": "Ba5Bi2O9(O2)", "space_group": "C2", "property": "surface energy and band edges", "of": {"face": "(1 1 -1)", "terminations": ["BaO3, with Ba2O at 0.23 Å beneath it as cut", "O, with BaO4 at 0.67 Å beneath it as cut"]}, "method": {"name": "r²SCAN on a slab", "program": "dft"}, "notes": ["The cut breaks 21.8 Ba–O (2.52 to 3.27 Å) bonds per nm², besides 4.2 Ba–O (3.37 to 3.57 Å) contacts, for the two new faces together.", "The slab's two sides differ, so its energy and stress are their means, and any pair of numbers is in the order of the terminations.", "The slab is bare and stoichiometric. A learned potential (PET-OMat) chose its cut.", "The values leave out spin–orbit coupling.", "The remaining notes are on the crystal's structure and ground state.", "The gap in r²SCAN is typically 20 to 30% too narrow, by our tests."], "caution": "Some of these results are doubtful; see the notes after them.", "values": {"mean_surface_energy_J_per_m2": null, "ionisation_energy_eV": null, "electron_affinity_eV": null}, "structure": {"cell": {"a": 6.207, "b": 10.704, "c": 18.753, "beta": 93.01}, "sites": [["Ba", "2a", 0, 0, 0], ["Ba", "2b", 0, 0.3179, 0.5], ["Ba", "4c", 0.002, 0.6572, 0.617], ["Ba", "4c", 0.0019, 0.6565, 0.1172], ["Ba", "4c", 0.0081, 0.3168, 0.727], ["Ba", "4c", 0.0135, 0.9897, 0.2267], ["Bi", "4c", 0.0183, 0.3265, 0.9196], ["Bi", "4c", 0.0157, 0.9897, 0.4196], ["O", "2a", 0, 0.478, 0], ["O", "2b", 0, 0.8367, 0.5], ["O", "4c", 0.039, 0.1608, 0.3733], ["O", "4c", 0.0454, 0.1582, 0.8701], ["O", "4c", 0.0886, 0.7074, 0.2512], ["O", "4c", 0.1194, 0.6368, 0.7516], ["O", "4c", 0.1925, 0.4107, 0.1524], ["O", "4c", 0.206, 0.9146, 0.652], ["O", "4c", 0.2189, 0.4135, 0.6236], ["O", "4c", 0.2127, 0.9045, 0.1204], ["O", "4c", 0.2255, 0.0591, 0.5104], ["O", "4c", 0.2237, 0.2547, 0.0118]], "relaxed_in": "r²SCAN", "starting_structure": "a guess, made by putting other elements into another crystal's structure, and relaxing or resizing it with learned potentials", "slab": {"atoms": 108, "thickness_A": 15.7, "surface_cell": {"a": 6.19, "b": 19.44, "gamma": 82.3}}}, "ground_state": {"method": "r²SCAN", "program": "dft", "energy_above_hull_meV_per_atom": 5, "magnetic_order": "none"}, "notes_on_the_results": {"notes": ["As cut, the slab has an electric field inside, from a polar cut or from charge that passes between its sides, and it wasn't relaxed. Another termination of this face needn't have one. Such a field tilts a slab's levels, and makes its energy depend on its thickness. So its figures are unreliable, and none is given as a value."], "on_the_method": {"known_error": "None applies, since it gives no value."}}, "run_times": {"this_property": ["The learned potential PET-OMat, first guess at the structure, which DFT may not use (36 atoms): 15 s on 4 vCPUs (AMD EPYC).", "The learned potential PET-OMat, screening and relaxations of candidate slabs, 5 runs: from 2.3 min (at most 128 atoms, 1 face) to 9.2 min (at most 128 atoms, 12 faces) on 16 vCPUs, summing to 24 min.", "r²SCAN single point, 27 runs: from 22 s (72 atoms, 4 k-points, cell with vacuum) to 18 min (144 atoms, 54 k-points, cell with vacuum) on 16 vCPUs, summing to 2.2 h.", "r²SCAN relaxation in a fixed cell, 5 runs (cell with vacuum): from 70 s (72 atoms, 6 k-points, 7 steps) to 10 min (144 atoms, 12 k-points, 9 steps) on 16 vCPUs (AMD EPYC), summing to 22 min.", "r²SCAN single point with band energies, 2 runs: 17 s (36 atoms, 30 k-points, bands at 1 k-point) and 6.6 min (144 atoms, 8 k-points, bands at 17 k-points, cell with vacuum) on 16 vCPUs (AMD EPYC).", "r²SCAN single point with band energies (36 atoms, 12 k-points, bands at 1 k-point): 29 s on 4 vCPUs (AMD EPYC).", "HSE06 single point (36 atoms, 30 k-points): 55 s on 32 vCPUs (AMD EPYC).", "HSE06 single point (72 atoms, 4 k-points, cell with vacuum): 2.3 min on 16 vCPUs (AMD EPYC).", "Together these used 51 vCPU-hours.", "These runs were for 7 cuts of its faces together."]}}